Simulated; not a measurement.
{"formula": "Y10Ga3As3", "space_group": "P-62m", "property": "Bader charges", "method": {"name": "r²SCAN, with Bader's analysis of an all-electron density by linearised augmented plane waves (LAPW), on the structure that was relaxed by PAW", "program": "The DFT code, after a first analysis in the DFT code", "known_error": "LAPW is used since a first analysis by PAW showed a very flat density between the atoms. There a small change of the density can create, remove or multiply the electrons outside the atoms, and the DFT code warns that even a small error or strain can change an atom's charge by over 1 e. We give no figure for LAPW's own error, and these values are for one functional, one volume and one k-mesh, and for its default basis. A larger basis can still change or remove a faint maximum."}, "notes": ["Sites are numbered by element in the order of the structure's list, and are given only where an element's atoms differ by 0.05 e or more.", "A Bader charge is not an oxidation state: in a salt it's usually smaller, and in an alloy it also counts how the atoms share the space.", "Our own script averages the atoms' charges, and gives any maximum of the density on a bond between two like atoms of a non-metal or metalloid to those atoms.", "Electrons between the atoms, as in an electride, count as an atom's unless the density has a maximum there."], "caution": "The crystal's structure or ground state is in some doubt; see the notes after the results.", "values": {"mean_charges_e": {"Y": 1.39, "Ga": -2.35, "As": -2.08}, "charges_of_unlike_sites_e": {"Y1": 1.38, "Y2": 1.32, "Y3": 1.45}, "mean_basin_volumes_Å3": {"Y": 19.0, "Ga": 35.1, "As": 33.8}, "electrons_outside_the_atoms_per_formula_unit": 0.61}, "structure": {"cell": {"a": 8.499, "c": 6.442}, "sites": [["Y", "3f", 0.2412, 0, 0], ["Y", "3g", 0.7566, 0, 0.5], ["Y", "4h", "1/3", "2/3", 0.2478], ["Ga", "3f", 0.6046, 0, 0], ["As", "3g", 0.391, 0, 0.5]], "relaxed_in": "r²SCAN", "starting_structure": "a guess, made by putting other elements into a known structure and scaling its cell"}, "ground_state": {"method": "r²SCAN", "program": "dft", "energy_above_hull_meV_per_atom": 32, "magnetic_order": "ferromagnetic", "kind_of_order_is_decided_in_this_method": false}, "notes_on_the_results": {"notes": ["The density has maxima away from the nuclei, whose 0.61 electrons per formula unit belong to no atom.", "Those maxima are faint: on the way to a nearby nucleus the density falls by at most 0.48%. The charges of a formula unit's atoms add up to the electrons outside the atoms, and so depend on them too.", "Without the faint maxima, the charge of one of Y's sites would be about 0.17 e lower, by a rough estimate that shares each maximum equally among its nearest atoms.", "No other run in this record confirms LAPW's figures.", "The LAPW run was spin-polarised, and its cell of 16 atoms ended with an absolute magnetisation of 1.70 μB, for the first analysis's 1.67. Its warning lost_moment compares with the moments that it began with.", "The remaining notes are on the crystal's structure and ground state.", "The magnetic order is undecided, since the lowest states are too close to rank with confidence. DFT often gives a metal weak moments that the real one lacks, so this one's may not be real."]}, "run_times": {"this_property": ["r²SCAN single point with Bader charges (16 atoms, 288 k-points, spin-polarised): 63 s on 16 vCPUs (AMD EPYC).", "r²SCAN all-electron LAPW single point with Bader charges (16 atoms, 288 k-points, spin-polarised): 17 min on 16 vCPUs (Intel Xeon).", "Together these used 4.8 vCPU-hours."]}}